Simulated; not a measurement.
{"material": "amorphous Si₇₄Y₂₆ oxide", "family": "silicate, aluminate and oxynitride glasses", "design": {"Al": 0, "Mg": 0, "Sr": 0, "La": 0, "Y": 26, "Sc": 0, "Ta": 0, "Ti": 0, "nitrogen": 0}, "nominal_atomic_percent": {"Si": 25.78, "Y": 9.06, "O": 65.16}, "method": "One small cell of this glass, which a learned potential quenched from the melt. r²SCAN in the DFT code relaxed the atoms without spin, in a cell whose volume the potential had set, and HSE06 was run on the result. A gap lies between a cell's highest filled and lowest empty levels at Γ, so tail and defect states count. The formation energy is from the elements' crystals and O₂ and N₂ molecules, with no correction. The quench is many orders of magnitude faster than any real melt's, and the glass has no hydrogen or pores, so a deposited film may be denser or lighter. This composition may crystallise or unmix when it is really melted.", "check_against_measurements": "None of these values has been checked against measurements.", "atoms_in_the_cell": {"O": 54, "Si": 21, "Y": 8}, "shows_crystalline_order": false, "formation_energy_ev_per_atom": -3.145, "r2scan_gap_ev": 4.97, "hse06_gap_ev": 6.067, "relaxation": {"converged": true, "steps": 7, "energy_change_ev": -0.096, "largest_force_left_ev_per_angstrom": 0.027}, "structure_from_the_learned_potential": {"cubic_cell_side_angstrom": 10.646, "positions_angstrom": {"O": [[0.685, 9.041, 6.608], [4.026, 9.773, 2.65], [2.344, 3.873, 7.036], [6.937, 8.455, 4.043], [8.722, 4.013, 5.773], [8.477, 9.039, 8.097], [7.975, 3.987, 8.272], [4.191, 7.183, 2.892], [4.763, 4.177, 8.771], [2.66, 2.825, 2.03], [7.048, 1.973, 6.815], [0.449, 3.742, 3.277], [5.273, 4.848, 2.369], [8.751, 1.18, 1.173], [9.647, 2.077, 7.004], [2.854, 3.367, 4.554], [9.27, 6.022, 4.246], [2.177, 7.639, 10.307], [5.103, 1.599, 8.727], [10.598, 8.682, 0.611], [3.26, 9.298, 7.444], [4.126, 8.737, 4.988], [1.243, 6.173, 6.214], [3.644, 5.762, 0.515], [4.499, 2.488, 6.3], [5.344, 10.63, 6.628], [2.576, 5.258, 2.826], [2.668, 5.969, 8.515], [1.119, 9.579, 9.048], [9.3, 6.736, 6.698], [7.911, 0.253, 3.413], [9.298, 8.554, 2.825], [2.878, 2.624, 9.964], [0.355, 4.654, 8.405], [3.496, 0.691, 0.777], [0.899, 1.392, 0.775], [10.343, 7.308, 9.06], [1.853, 8.36, 3.661], [6.06, 0.554, 1.618], [4.868, 7.046, 9.338], [5.314, 2.998, 0.418], [9.192, 9.455, 5.172], [7.46, 4.67, 0.821], [5.546, 7.944, 6.891], [7.074, 2.76, 2.464], [7.041, 5.854, 5.867], [7.947, 8.293, 0.53], [9.962, 1.44, 9.438], [1.456, 0.716, 7.244], [9.609, 6.318, 1.227], [4.456, 5.159, 5.918], [9.931, 3.456, 0.547], [5.035, 9.316, 0.178], [7.763, 6.661, 8.8]], "Si": [[3.588, 3.793, 5.926], [3.398, 8.577, 3.486], [5.494, 1.536, 7.13], [6.248, 3.839, 1.452], [3.374, 6.644, 9.81], [9.299, 7.933, 1.298], [4.593, 9.189, 6.526], [10.003, 1.829, 0.34], [1.745, 9.811, 7.547], [2.037, 3.762, 3.216], [4.685, 10.38, 1.288], [0.756, 8.287, 9.938], [3.905, 5.74, 2.087], [4.539, 2.872, 9.628], [8.323, 3.017, 7.032], [1.576, 5.313, 7.504], [8.99, 7.51, 8.114], [8.248, 9.343, 3.852], [7.443, 1.152, 2.154], [2.443, 1.877, 0.768], [8.607, 5.628, 5.652]], "Y": [[0.877, 2.48, 8.303], [6.535, 8.516, 9.631], [9.101, 5.039, 9.874], [9.655, 10.549, 6.982], [0.236, 7.676, 4.936], [5.635, 6.956, 4.721], [5.81, 5.688, 7.785], [9.305, 4.556, 2.51]]}}, "structure_relaxed_by_dft": {"cubic_cell_side_angstrom": 10.646, "positions_angstrom": {"O": [[0.67, 8.998, 6.602], [4.085, 9.766, 2.644], [2.328, 3.879, 7.057], [6.944, 8.398, 3.99], [8.731, 4.029, 5.798], [8.513, 9.046, 8.091], [7.919, 3.98, 8.278], [4.225, 7.186, 2.901], [4.744, 4.146, 8.759], [2.706, 2.86, 2.041], [7.014, 1.999, 6.801], [0.471, 3.756, 3.279], [5.261, 4.828, 2.376], [8.782, 1.175, 1.199], [9.6, 2.057, 7.018], [2.838, 3.368, 4.58], [9.276, 6.04, 4.263], [2.215, 7.696, 10.318], [5.108, 1.582, 8.74], [10.6, 8.712, 0.595], [3.249, 9.311, 7.421], [4.122, 8.749, 4.979], [1.275, 6.173, 6.223], [3.634, 5.783, 0.539], [4.452, 2.472, 6.329], [5.351, 10.633, 6.636], [2.589, 5.277, 2.879], [2.609, 5.953, 8.573], [1.118, 9.611, 9.035], [9.328, 6.745, 6.707], [7.874, 0.222, 3.406], [9.296, 8.549, 2.789], [2.874, 2.611, 9.981], [0.301, 4.633, 8.375], [3.509, 0.691, 0.793], [0.91, 1.415, 0.834], [10.372, 7.321, 9.059], [1.876, 8.356, 3.63], [6.099, 0.518, 1.525], [4.858, 7.021, 9.316], [5.316, 3.001, 0.409], [9.181, 9.405, 5.13], [7.443, 4.689, 0.838], [5.549, 7.975, 6.883], [7.064, 2.74, 2.454], [7.05, 5.875, 5.889], [7.947, 8.338, 0.507], [9.98, 1.513, 9.474], [1.389, 0.681, 7.173], [9.607, 6.339, 1.209], [4.459, 5.143, 5.942], [9.929, 3.476, 0.602], [4.991, 9.297, 0.135], [7.794, 6.67, 8.813]], "Si": [[3.572, 3.791, 5.953], [3.418, 8.579, 3.471], [5.477, 1.542, 7.136], [6.243, 3.83, 1.453], [3.366, 6.646, 9.82], [9.301, 7.957, 1.262], [4.58, 9.204, 6.507], [10.027, 1.856, 0.381], [1.721, 9.796, 7.528], [2.055, 3.772, 3.228], [4.702, 10.358, 1.261], [0.774, 8.314, 9.933], [3.911, 5.75, 2.112], [4.527, 2.856, 9.629], [8.302, 3.022, 7.035], [1.547, 5.309, 7.523], [9.016, 7.518, 8.119], [8.24, 9.307, 3.811], [7.448, 1.135, 2.14], [2.455, 1.88, 0.802], [8.615, 5.646, 5.676]], "Y": [[0.861, 2.455, 8.259], [6.532, 8.52, 9.62], [9.092, 5.008, 9.873], [9.647, 10.517, 6.893], [0.279, 7.642, 4.923], [5.628, 6.968, 4.77], [5.838, 5.643, 7.808], [9.33, 4.586, 2.518]]}}, "run_times": ["a learned potential's quench at 7 K/ps in LAMMPS, 4 melts to a run, 4 runs (399 atoms): 3,291 to 5,253 s each on 4 vCPUs (AMD EPYC).", "a learned potential's quench of 6 small cells in LAMMPS (83 atoms): 158 s on 4 vCPUs (Intel Xeon).", "r²SCAN relaxation, 6 runs (78 to 83 atoms): 23 to 38 s each on 16 vCPUs (AMD EPYC).", "r²SCAN single point, 6 runs (78 to 83 atoms): 5 to 8 s each on 16 vCPUs (AMD EPYC).", "HSE06 single point, 6 runs (78 to 83 atoms): 11 to 18 s each on 16 vCPUs (AMD EPYC)."]}